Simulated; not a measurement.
{"material": "Fm-3m LaSb(100) on F-43m BAs(110)", "family": "metals on semiconductors and insulators", "design": {"substrate": "BAs", "film": "LaSb", "fit": 1}, "method": "One abrupt interface between two stoichiometric slabs in vacuum, at 0 K, with the film strained to the substrate. Indices are on the axes of each space group's standard setting. Each crystal was relaxed beforehand in r²SCAN+rVV10 in VASP. The learned potential PET-MAD ranked its faces and endings, and with D3 chose the arrangement, and but for magnetic metals and some other magnets set the film's thinning and inner displacements and each slab's far face, which DFT holds as they are. r²SCAN+rVV10 in our DFT code (PAW, 480 eV, dipole correction) relaxed up to 6 Å on each side of the interface, and the same atoms of each slab alone, for up to three pairs of endings. The values are those of the pair with the highest work of separation less the cost of its two cuts, which is the potential's less what the bare slabs gain in DFT. Band edges are those of the unstrained bulk crystals in HSE06, plus any spin–orbit shift from r²SCAN in VASP, lined up by the atoms' potentials in each slab's middle, and followed to the interface along any field there.", "check_against_measurements": {"summary": "The barriers were compared with published measurements on 249 pairs, whatever face was measured and with a pair's two barriers related by its measured gap, and were 0.45 eV off for electrons and 0.53 for holes (root mean square), with the largest misses on wide gaps. Their differences between two substrates under one metal beat predicting none, though for electrons only narrowly without the gaps of over 5 eV, but those between two metals on one substrate didn't: they were 0.44 eV off against 0.38, though 70% of those measured at 0.2 eV or more had the right sign. The works were compared with those of 62 pairs, mostly from liquid drops on ceramics or glass and then raised by 28% (the median by which the solid metals' calculated surface energies exceed their liquids' measured surface tensions), and were 0.76 J/m² too high on average, most of all on nitrides, SiC and diamond, and their differences were worse than predicting none (1.04 against 0.54 J/m²). The dipole is unchecked. Where two metals' barriers were calculated to differ by 0.65 eV or more, the measured difference was typically a third of that, so a ranking of metals is the calculation's, and may not hold in real contacts. The 25 electron barriers that were calculated at 0.6 eV or less, with 1.5 eV or more for holes, were 0.5 eV too low on average. About a fifth of the library was added after this comparison: most of its magnets, ordered alloys and semimetals, every crystal of over 24 atoms, and those with Pr, Nd or a noble gas. Eleven electron barriers with those metals, seven of them Cr's, were then 0.77 eV off, or 0.43 without Cr on BN, which was 2.2 eV too low. Three more were stopped unfinished.", "properties": {"electron barrier": {"bar": "missed, with an error in a change of substrate of 0.63 eV, against a bar of 0.40 and 1.31 for predicting no change", "least_change_taken_as_resolved": "0.65 eV"}, "hole barrier": {"bar": "missed, with an error in a change of substrate of 0.80 eV, against a bar of 0.40 and 1.71 for predicting no change", "least_change_taken_as_resolved": "0.8 eV"}}, "failed": {"a barrier's change between two metals on one substrate": "an error of 0.44 eV, against a bar of 0.40 and 0.38 for predicting no change", "work of separation": "an error in a change of 1.04 J/m², against a bar of 0.45 and 0.54 for predicting no change"}}, "known_limit": "Against measurements of liquid metals on crystals with a gap, this method's works of separation did worse than predicting no change. They are those of ideal, clean faces, and can be many times the measured ones, above all on diamond, SiC and nitrides. Our DFT code often warns that a k-mesh, which is shifted off Γ, lacks the crystal's symmetry. For 107 bulk crystals with that warning, the HSE06 gaps were within 0.1 eV of VASP's. Its effect on the slabs is untested.", "warnings": ["Nothing tests how far the two crystals would react in time, or whether this interface could be grown. Other faces, endings or oxygen contents can give very different values."], "caution": "Some of these results are doubtful; see the notes after them.", "substrate": {"formula": "BAs", "space_group": "F-43m", "lattice_lengths_A": [4.78, 4.78, 4.78], "face": "(110)", "cells_in_the_ending": 1, "outer_planes_before_relaxing": "BAs, BAs at 1.7 Å", "on_the_relaxed_bare_face": "each element's outermost atom lies at a depth of 0.0 Å for As and 0.5 Å for B", "hse06_gap_eV": 1.75, "r2scan_rvv10_gap_without_spin_orbit_coupling_eV": 1.34, "spin_orbit_coupling_included": true, "bare_ionisation_energy_eV": 5.45, "bare_electron_affinity_eV": 3.69}, "film": {"formula": "LaSb", "space_group": "Fm-3m", "lattice_lengths_A": [6.539, 6.539, 6.539], "face": "(100)", "cells_in_the_ending": 1, "outer_planes_before_relaxing": "LaSb, LaSb at 3.3 Å", "on_the_relaxed_bare_face": "each element's outermost atom lies at a depth of 0.0 Å for Sb and 0.1 Å for La", "note": "The lattice lengths are the unstrained crystal's, and the bare levels the strained film's.", "bare_work_function_eV": 3.89}, "fit": "3 cells of LaSb(100) on 4 of BAs(110), with [001] along [1-10], in 64.6 Å² and 136 atoms; the film is strained by +3.4% and −2.5% in the plane and +0.2% along its normal", "values": {"electron_barrier_eV": 1.3, "hole_barrier_eV": 0.45, "work_of_separation_J_per_m2": 0.85, "shortest_distance_across_A": 2.45, "interface_dipole_eV": -1.1}, "standard_errors": {}, "definitions": {"electron_barrier_eV": "The substrate's conduction edge less the Fermi level.", "hole_barrier_eV": "The Fermi level less the substrate's valence edge.", "work_of_separation_J_per_m2": "The energy to part the interface into two relaxed slabs, with the film still strained.", "shortest_distance_across_A": "The shortest distance between an atom of the substrate and one of the film.", "interface_dipole_eV": "How far joining raises the film's levels against the substrate's, from where a common vacuum level puts them."}, "search": ["the learned potential PET-MAD, with D3's dispersion, relaxed 32 placings, and has a work of separation of 1.01 J/m² for this one", "BAs ends, before relaxing and in one cell of its face, in BAs, BAs at 1.7 Å", "LaSb ends, before relaxing and in one cell of its face, in LaSb, LaSb at 3.3 Å"], "other_endings": [], "bonding": "shortest distance across 2.45 Å (Sb–B, the film's atom first); contacts within 1.17 times their covalent radii and 0.7 Å of both atoms' shortest: Sb–B 3.1 per nm² at 2.45–2.50 Å, La–B 4.6 per nm² at 2.70–3.12 Å, Sb–As 1.5 per nm² at 2.84 Å, La–As 7.7 per nm² at 2.95–3.41 Å", "structure": {"cell_A": [[-6.761, 0.0, 0.0], [-3.38, -9.561, 0.0], [0.0, 0.0, 48.0]], "symbols": "B As B As B As B As B As B As B As B As B As B As B As B As B As B As B As B As B As B As B As B As B As B As B As B As B As B As B As B As B As B As B As B As B As B As B As B As B As B As B As B As B As B As B As B As B As B As B As B As B As B As B As B As B As B As B As B As La Sb La Sb La Sb La Sb La Sb La Sb La Sb La Sb La Sb La Sb La Sb La Sb", "substrate_atoms": 112, "positions_from_the_learned_potential_A": [[-5.07, -2.66, 7.38], [-6.76, -3.66, 6.85], [-6.76, -0.0, 8.68], [-5.07, -1.17, 8.69], [-5.07, -2.4, 10.4], [-6.76, -3.59, 10.38], [-6.76, -4.78, 12.07], [-5.07, -1.2, 12.07], [-5.07, -2.39, 13.76], [-6.76, -3.59, 13.76], [-6.76, -4.78, 15.45], [-5.07, -1.2, 15.45], [-5.07, -2.39, 17.14], [-6.76, -3.59, 17.14], [-6.76, -0.0, 18.83], [-5.07, -1.2, 18.83], [-5.07, -2.39, 20.52], [-6.76, -3.59, 20.52], [-6.76, -4.78, 22.21], [-5.07, -1.2, 22.21], [-5.07, -2.39, 23.9], [-6.76, -3.59, 23.9], [-6.76, -4.8, 25.55], [-5.06, -1.19, 25.58], [-5.06, -2.42, 27.22], [-6.76, -3.56, 27.19], [-6.72, -4.75, 28.78], [-5.13, -1.29, 28.93], [-1.69, -2.66, 7.38], [-3.38, -3.66, 6.85], [-3.38, -0.0, 8.68], [-1.69, -1.17, 8.69], [-1.69, -2.4, 10.4], [-3.38, -3.59, 10.38], [-3.38, -4.78, 12.07], [-1.69, -1.2, 12.07], [-1.69, -2.39, 13.76], [-3.38, -3.59, 13.76], [-3.38, -4.78, 15.45], [-1.69, -1.2, 15.45], [-1.69, -2.39, 17.14], [-3.38, -3.59, 17.14], [-3.38, -0.0, 18.83], [-1.69, -1.2, 18.83], [-1.69, -2.39, 20.52], [-3.38, -3.59, 20.52], [-3.38, -4.78, 22.21], [-1.69, -1.2, 22.21], [-1.69, -2.39, 23.9], [-3.38, -3.59, 23.9], [-3.38, -4.8, 25.6], [-1.7, -1.18, 25.57], [-1.71, -2.42, 27.2], [-3.37, -3.6, 27.3], [-3.39, -4.74, 29.05], [-1.72, -1.32, 28.95], [-5.07, -7.44, 7.38], [-6.76, -8.44, 6.85], [-6.76, -4.79, 8.68], [-5.07, -5.95, 8.69], [-5.07, -7.18, 10.4], [-6.76, -8.37, 10.38], [-3.38, 0.0, 12.07], [-5.07, -5.98, 12.07], [-5.07, -7.17, 13.76], [-6.76, -8.37, 13.76], [-3.38, 0.0, 15.45], [-5.07, -5.98, 15.45], [-5.07, -7.17, 17.14], [-6.76, -8.37, 17.14], [-6.76, -4.78, 18.83], [-5.07, -5.98, 18.83], [-5.07, -7.17, 20.52], [-6.76, -8.37, 20.52], [-3.38, 0.0, 22.21], [-5.07, -5.98, 22.21], [-5.07, -7.17, 23.9], [-6.76, -8.37, 23.9], [-6.76, -9.55, 25.57], [-5.07, -5.99, 25.58], [-5.06, -7.17, 27.27], [-6.75, -8.36, 27.29], [-3.41, -0.21, 28.71], [-5.11, -5.94, 28.93], [-8.45, -7.44, 7.38], [-3.38, -8.44, 6.85], [-3.38, -4.79, 8.68], [-8.45, -5.95, 8.69], [-8.45, -7.18, 10.4], [-3.38, -8.37, 10.38], [0.0, 0.0, 12.07], [-8.45, -5.98, 12.07], [-8.45, -7.17, 13.76], [-3.38, -8.37, 13.76], [0.0, 0.0, 15.45], [-8.45, -5.98, 15.45], [-8.45, -7.17, 17.14], [-3.38, -8.37, 17.14], [-3.38, -4.78, 18.83], [-8.45, -5.98, 18.83], [-8.45, -7.17, 20.52], [-3.38, -8.37, 20.52], [0.0, 0.0, 22.21], [-8.45, -5.98, 22.21], [-8.45, -7.17, 23.9], [-3.38, -8.37, 23.9], [-10.14, -9.56, 25.63], [-8.45, -5.99, 25.6], [-8.45, -7.19, 27.32], [-3.39, -8.35, 27.37], [-0.05, -0.1, 28.97], [-8.37, -5.9, 28.98], [-3.75, -3.51, 40.98], [-7.13, -3.51, 41.15], [-7.12, -3.52, 37.86], [-3.76, -3.52, 37.82], [-3.72, -3.53, 34.55], [-7.1, -3.5, 34.52], [-7.06, -3.39, 31.12], [-3.61, -3.63, 31.2], [-7.13, -6.7, 40.98], [-3.75, -6.7, 41.15], [-3.74, -6.7, 37.86], [-7.14, -6.7, 37.82], [-7.18, -6.67, 34.61], [-3.82, -6.69, 34.66], [-3.78, -6.7, 31.45], [-7.29, -6.8, 31.41], [-0.37, -0.33, 40.98], [-3.75, -0.33, 41.15], [-3.74, -0.33, 37.86], [-0.38, -0.33, 37.82], [-0.33, -0.33, 34.61], [-3.72, -0.33, 34.66], [-3.62, -0.44, 31.47], [-0.21, -0.16, 31.43]], "relaxed_positions_A": [[-5.07, -2.66, 7.38], [-6.76, -3.66, 6.85], [-6.76, -0.0, 8.68], [-5.07, -1.17, 8.69], [-5.07, -2.4, 10.4], [-6.76, -3.59, 10.38], [-6.76, -4.78, 12.07], [-5.07, -1.2, 12.07], [-5.07, -2.39, 13.76], [-6.76, -3.59, 13.76], [-6.76, -4.78, 15.45], [-5.07, -1.2, 15.45], [-5.07, -2.39, 17.14], [-6.76, -3.59, 17.14], [-6.76, 0.0, 18.83], [-5.07, -1.2, 18.83], [-5.07, -2.39, 20.52], [-6.76, -3.59, 20.52], [-6.76, -4.78, 22.21], [-5.07, -1.2, 22.21], [-5.07, -2.39, 23.9], [-6.76, -3.59, 23.9], [-6.76, -4.8, 25.56], [-5.06, -1.19, 25.58], [-5.06, -2.42, 27.21], [-6.77, -3.56, 27.21], [-6.72, -4.7, 28.84], [-5.13, -1.3, 28.95], [-1.69, -2.66, 7.38], [-3.38, -3.66, 6.85], [-3.38, -0.0, 8.68], [-1.69, -1.17, 8.69], [-1.69, -2.4, 10.4], [-3.38, -3.59, 10.38], [-3.38, -4.78, 12.07], [-1.69, -1.2, 12.07], [-1.69, -2.39, 13.76], [-3.38, -3.59, 13.76], [-3.38, -4.78, 15.45], [-1.69, -1.2, 15.45], [-1.69, -2.39, 17.14], [-3.38, -3.59, 17.14], [-3.38, 0.0, 18.83], [-1.69, -1.2, 18.83], [-1.69, -2.39, 20.52], [-3.38, -3.59, 20.52], [-3.38, -4.78, 22.21], [-1.69, -1.2, 22.21], [-1.69, -2.39, 23.9], [-3.38, -3.59, 23.9], [-3.38, -4.8, 25.6], [-1.7, -1.18, 25.58], [-1.72, -2.42, 27.2], [-3.38, -3.6, 27.3], [-3.4, -4.75, 29.05], [-1.71, -1.33, 28.97], [-5.07, -7.44, 7.38], [-6.76, -8.44, 6.85], [-6.76, -4.79, 8.68], [-5.07, -5.95, 8.69], [-5.07, -7.18, 10.4], [-6.76, -8.37, 10.38], [-3.38, 0.0, 12.07], [-5.07, -5.98, 12.07], [-5.07, -7.17, 13.76], [-6.76, -8.37, 13.76], [-3.38, 0.0, 15.45], [-5.07, -5.98, 15.45], [-5.07, -7.17, 17.14], [-6.76, -8.37, 17.14], [-6.76, -4.78, 18.83], [-5.07, -5.98, 18.83], [-5.07, -7.17, 20.52], [-6.76, -8.37, 20.52], [-3.38, 0.0, 22.21], [-5.07, -5.98, 22.21], [-5.07, -7.17, 23.9], [-6.76, -8.37, 23.9], [-6.76, -9.55, 25.58], [-5.07, -5.99, 25.59], [-5.06, -7.17, 27.28], [-6.76, -8.35, 27.31], [-3.41, -0.27, 28.65], [-5.12, -5.91, 28.92], [-8.45, -7.44, 7.38], [-3.38, -8.44, 6.85], [-3.38, -4.79, 8.68], [-8.45, -5.95, 8.69], [-8.45, -7.18, 10.4], [-3.38, -8.37, 10.38], [0.0, 0.0, 12.07], [-8.45, -5.98, 12.07], [-8.45, -7.17, 13.76], [-3.38, -8.37, 13.76], [0.0, 0.0, 15.45], [-8.45, -5.98, 15.45], [-8.45, -7.17, 17.14], [-3.38, -8.37, 17.14], [-3.38, -4.78, 18.83], [-8.45, -5.98, 18.83], [-8.45, -7.17, 20.52], [-3.38, -8.37, 20.52], [0.0, 0.0, 22.21], [-8.45, -5.98, 22.21], [-8.45, -7.17, 23.9], [-3.38, -8.37, 23.9], [-10.14, -9.55, 25.63], [-8.45, -5.99, 25.61], [-8.45, -7.19, 27.33], [-3.39, -8.36, 27.37], [-0.05, -0.11, 28.97], [-8.36, -5.86, 28.97], [-3.72, -3.53, 41.0], [-7.1, -3.54, 41.16], [-7.1, -3.54, 37.88], [-3.73, -3.54, 37.84], [-3.7, -3.55, 34.55], [-7.07, -3.53, 34.57], [-7.06, -3.42, 31.19], [-3.62, -3.64, 31.21], [-7.1, -6.72, 41.0], [-3.72, -6.72, 41.16], [-3.72, -6.73, 37.88], [-7.11, -6.73, 37.84], [-7.14, -6.69, 34.6], [-3.79, -6.71, 34.65], [-3.8, -6.71, 31.43], [-7.27, -6.86, 31.39], [-0.34, -0.35, 41.0], [-3.72, -0.35, 41.16], [-3.72, -0.35, 37.88], [-0.35, -0.35, 37.84], [-0.31, -0.35, 34.62], [-3.69, -0.35, 34.66], [-3.58, -0.46, 31.5], [-0.17, -0.19, 31.47]], "largest_force_eV_per_A": 0.049}, "notes_on_the_results": {"warnings": ["Alone, the slab of BAs has states deep in its gap, as a face that isn't fully reconstructed does. Its bare levels, the dipole and the work may therefore be far from a real surface's, and so may the line-up where the crystals hardly bond.", "LaSb has few states at its Fermi level, which its faces, strain or doping can therefore move, and it's calculated without spin–orbit coupling."]}, "run_times": ["structure search with the learned potential PET-MAD and D3 (136 atoms): 294 s on 16 vCPUs (AMD EPYC).", "r²SCAN+rVV10 potentials and edges of a bulk crystal in our DFT code (2 atoms): 4 s on 16 vCPUs (AMD EPYC).", "HSE06 band edges of a bulk crystal in our DFT code (2 atoms): 8 s on 16 vCPUs (Intel Xeon).", "r²SCAN+rVV10 relaxation of a slab in our DFT code, 3 runs (24 to 136 atoms): 45 to 277 s each on 16 vCPUs (AMD EPYC, Intel Xeon).", "r²SCAN+rVV10 single point of a slab in our DFT code (136 atoms): 752 s on 60 vCPUs (Intel Xeon).", "r²SCAN+rVV10 single point of a slab in our DFT code, 2 runs (24 to 112 atoms): 92 to 467 s each on 16 vCPUs (Intel Xeon)."]}